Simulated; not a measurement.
{"formula": "Sr2V2O7", "space_group": "P-1", "property": "infrared spectrum", "method": {"name": "r²SCAN, from the harmonic vibrations at Γ and the Born charges", "program": "dft", "known_error": "In our tests of r²SCAN on 200 measured infrared and Raman lines of 41 crystals, half of the frequencies were within 1.6% and nine in ten within 7%, soft ones worst, but no intensity was compared with a measurement."}, "notes": ["By symmetry, the optical modes are 33Ag, seen in Raman spectra alone; and 30Au, seen in infrared spectra alone.", "Only a few kinds of bond are examined in naming a mode's motion, so it may also stretch others.", "The lines are at their harmonic, transverse frequencies. Stability away from Γ wasn't calculated. Intensities are areas, averaged over directions and for a mole of the formula as it's written. A relative one has the largest as 100, and is null where symmetry forbids the line. Only the main shares of the kinetic energy are given.", "The remaining notes are on the crystal's structure and ground state.", "A crystal with this formula and space group has been made, but this one began from another, predicted structure, and needn't have the same arrangement of atoms.", "In our tests on thirteen oxides of pentavalent V, the gap in r²SCAN was from 13% narrower than the measured one to 30% wider, and more often wider."], "caution": "The crystal's structure or ground state is in some doubt; see the notes after the results.", "values": {"infrared_active_lines": 30, "strongest_line_cm-1": 800, "its_intensity_km_per_mol": 1412, "total_intensity_km_per_mol": 8927, "highest_polar_longitudinal_frequency_cm-1": 987, "lines": [{"frequency_cm-1": 53, "symmetry": "Au", "relative_intensity": 2, "raman_active": false, "kinetic_energy": "Sr 69%, O 22%"}, {"frequency_cm-1": 61, "symmetry": "Ag", "relative_intensity": null, "raman_active": true, "kinetic_energy": "Sr 68%, O 28%"}, {"frequency_cm-1": 71, "symmetry": "Ag", "relative_intensity": null, "raman_active": true, "kinetic_energy": "Sr 67%, O 18%"}, {"frequency_cm-1": 95, "symmetry": "Au", "relative_intensity": 4, "raman_active": false, "kinetic_energy": "Sr 44%, O 39%, V 16%"}, {"frequency_cm-1": 99, "symmetry": "Ag", "relative_intensity": null, "raman_active": true, "kinetic_energy": "Sr 56%, O 30%"}, {"frequency_cm-1": 108, "symmetry": "Ag", "relative_intensity": null, "raman_active": true, "kinetic_energy": "Sr 71%, O 18%"}, {"frequency_cm-1": 109, "symmetry": "Au", "relative_intensity": 2, "raman_active": false, "kinetic_energy": "Sr 45%, O 31%, V 23%"}, {"frequency_cm-1": 117, "symmetry": "Ag", "relative_intensity": null, "raman_active": true, "kinetic_energy": "Sr 72%, O 18%"}, {"frequency_cm-1": 125, "symmetry": "Ag", "relative_intensity": null, "raman_active": true, "kinetic_energy": "O 46%, Sr 27%, V 27%"}, {"frequency_cm-1": 127, "symmetry": "Au", "relative_intensity": 7, "raman_active": false, "kinetic_energy": "Sr 51%, O 39%"}, {"frequency_cm-1": 129, "symmetry": "Au", "relative_intensity": 9, "raman_active": false, "kinetic_energy": "O 53%, Sr 44%"}, {"frequency_cm-1": 141, "symmetry": "Ag", "relative_intensity": null, "raman_active": true, "kinetic_energy": "O 40%, Sr 39%, V 21%"}, {"frequency_cm-1": 145, "symmetry": "Au", "relative_intensity": 14, "raman_active": false, "kinetic_energy": "Sr 41%, O 34%, V 25%"}, {"frequency_cm-1": 151, "symmetry": "Ag", "relative_intensity": null, "raman_active": true, "kinetic_energy": "Sr 44%, O 40%, V 16%"}, {"frequency_cm-1": 153, "symmetry": "Ag", "relative_intensity": null, "raman_active": true, "kinetic_energy": "O 72%, V 19%"}, {"frequency_cm-1": 165, "symmetry": "Au", "relative_intensity": 8, "raman_active": false, "kinetic_energy": "O 56%, V 29%, Sr 15%"}, {"frequency_cm-1": 177, "symmetry": "Au", "relative_intensity": 27, "raman_active": false, "kinetic_energy": "O 51%, Sr 28%, V 22%"}, {"frequency_cm-1": 178, "symmetry": "Ag", "relative_intensity": null, "raman_active": true, "kinetic_energy": "O 55%, Sr 28%, V 17%"}, {"frequency_cm-1": 191, "symmetry": "Au", "relative_intensity": 15, "raman_active": false, "kinetic_energy": "O 50%, Sr 28%, V 22%"}, {"frequency_cm-1": 191, "symmetry": "Ag", "relative_intensity": null, "raman_active": true, "kinetic_energy": "O 61%, Sr 30%"}, {"frequency_cm-1": 195, "symmetry": "Ag", "relative_intensity": null, "raman_active": true, "kinetic_energy": "O 54%, V 25%, Sr 21%"}, {"frequency_cm-1": 199, "symmetry": "Au", "relative_intensity": 5, "raman_active": false, "kinetic_energy": "O 60%, Sr 22%, V 18%"}, {"frequency_cm-1": 204, "symmetry": "Au", "relative_intensity": 8, "raman_active": false, "kinetic_energy": "O 58%, Sr 24%, V 18%"}, {"frequency_cm-1": 205, "symmetry": "Ag", "relative_intensity": null, "raman_active": true, "kinetic_energy": "O 67%, Sr 24%"}, {"frequency_cm-1": 217, "symmetry": "Au", "relative_intensity": 6, "raman_active": false, "kinetic_energy": "O 38%, Sr 37%, V 25%"}, {"frequency_cm-1": 224, "symmetry": "Ag", "relative_intensity": null, "raman_active": true, "kinetic_energy": "O 46%, V 35%, Sr 19%"}, {"frequency_cm-1": 259, "symmetry": "Ag", "relative_intensity": null, "raman_active": true, "kinetic_energy": "O 75%, V 16%"}, {"frequency_cm-1": 259, "symmetry": "Au", "relative_intensity": 30, "raman_active": false, "kinetic_energy": "O 84%"}, {"frequency_cm-1": 264, "symmetry": "Ag", "relative_intensity": null, "raman_active": true, "kinetic_energy": "O 79%, V 17%"}, {"frequency_cm-1": 273, "symmetry": "Ag", "relative_intensity": null, "raman_active": true, "kinetic_energy": "O 58%, V 38%"}, {"frequency_cm-1": 290, "symmetry": "Au", "relative_intensity": 17, "raman_active": false, "kinetic_energy": "O 87%"}, {"frequency_cm-1": 309, "symmetry": "Au", "relative_intensity": 8, "raman_active": false, "kinetic_energy": "O 84%"}, {"frequency_cm-1": 316, "symmetry": "Ag", "relative_intensity": null, "raman_active": true, "kinetic_energy": "O 56%, V 43%"}, {"frequency_cm-1": 331, "symmetry": "Ag", "relative_intensity": null, "raman_active": true, "kinetic_energy": "O 94%"}, {"frequency_cm-1": 339, "symmetry": "Au", "relative_intensity": 0, "raman_active": false, "kinetic_energy": "O 85%"}, {"frequency_cm-1": 346, "symmetry": "Au", "relative_intensity": 2, "raman_active": false, "kinetic_energy": "O 92%"}, {"frequency_cm-1": 358, "symmetry": "Ag", "relative_intensity": null, "raman_active": true, "kinetic_energy": "O 86%"}, {"frequency_cm-1": 376, "symmetry": "Au", "relative_intensity": 6, "raman_active": false, "kinetic_energy": "O 89%"}, {"frequency_cm-1": 378, "symmetry": "Ag", "relative_intensity": null, "raman_active": true, "kinetic_energy": "O 92%"}, {"frequency_cm-1": 382, "symmetry": "Au", "relative_intensity": 1, "raman_active": false, "kinetic_energy": "O 83%, V 16%"}, {"frequency_cm-1": 397, "symmetry": "Ag", "relative_intensity": null, "raman_active": true, "kinetic_energy": "O 85%"}, {"frequency_cm-1": 402, "symmetry": "Au", "relative_intensity": 4, "raman_active": false, "kinetic_energy": "O 93%"}, {"frequency_cm-1": 406, "symmetry": "Au", "relative_intensity": 6, "raman_active": false, "kinetic_energy": "O 86%"}, {"frequency_cm-1": 415, "symmetry": "Ag", "relative_intensity": null, "raman_active": true, "kinetic_energy": "O 75%, V 23%"}, {"frequency_cm-1": 420, "symmetry": "Ag", "relative_intensity": null, "raman_active": true, "kinetic_energy": "O 91%"}, {"frequency_cm-1": 450, "symmetry": "Ag", "relative_intensity": null, "raman_active": true, "kinetic_energy": "O 85%"}, {"frequency_cm-1": 458, "symmetry": "Au", "relative_intensity": 10, "raman_active": false, "kinetic_energy": "O 94%"}, {"frequency_cm-1": 526, "symmetry": "Ag", "relative_intensity": null, "raman_active": true, "kinetic_energy": "O 96%", "motion": "stretches V–O"}, {"frequency_cm-1": 533, "symmetry": "Au", "relative_intensity": 65, "raman_active": false, "kinetic_energy": "O 86%", "motion": "stretches V–O"}, {"frequency_cm-1": 649, "symmetry": "Au", "relative_intensity": 73, "raman_active": false, "kinetic_energy": "O 69%, V 31%", "motion": "stretches V–O"}, {"frequency_cm-1": 683, "symmetry": "Ag", "relative_intensity": null, "raman_active": true, "kinetic_energy": "O 90%", "motion": "stretches V–O"}, {"frequency_cm-1": 763, "symmetry": "Ag", "relative_intensity": null, "raman_active": true, "kinetic_energy": "O 68%, V 32%", "motion": "stretches V–O"}, {"frequency_cm-1": 769, "symmetry": "Au", "relative_intensity": 37, "raman_active": false, "kinetic_energy": "O 69%, V 31%", "motion": "stretches V–O"}, {"frequency_cm-1": 800, "symmetry": "Au", "relative_intensity": 100, "raman_active": false, "kinetic_energy": "O 67%, V 33%", "motion": "stretches V–O"}, {"frequency_cm-1": 811, "symmetry": "Ag", "relative_intensity": null, "raman_active": true, "kinetic_energy": "O 67%, V 32%", "motion": "stretches V–O"}, {"frequency_cm-1": 823, "symmetry": "Au", "relative_intensity": 79, "raman_active": false, "kinetic_energy": "O 66%, V 34%", "motion": "stretches V–O"}, {"frequency_cm-1": 844, "symmetry": "Ag", "relative_intensity": null, "raman_active": true, "kinetic_energy": "O 69%, V 31%", "motion": "stretches V–O"}, {"frequency_cm-1": 854, "symmetry": "Au", "relative_intensity": 12, "raman_active": false, "kinetic_energy": "O 94%", "motion": "stretches V–O"}, {"frequency_cm-1": 860, "symmetry": "Ag", "relative_intensity": null, "raman_active": true, "kinetic_energy": "O 92%", "motion": "stretches V–O"}, {"frequency_cm-1": 880, "symmetry": "Ag", "relative_intensity": null, "raman_active": true, "kinetic_energy": "O 69%, V 31%", "motion": "stretches V–O"}, {"frequency_cm-1": 890, "symmetry": "Au", "relative_intensity": 34, "raman_active": false, "kinetic_energy": "O 85%, V 15%", "motion": "stretches V–O"}, {"frequency_cm-1": 936, "symmetry": "Au", "relative_intensity": 43, "raman_active": false, "kinetic_energy": "O 69%, V 31%", "motion": "stretches V–O"}, {"frequency_cm-1": 951, "symmetry": "Ag", "relative_intensity": null, "raman_active": true, "kinetic_energy": "O 80%, V 20%", "motion": "stretches V–O"}]}, "structure": {"cell": {"a": 6.844, "b": 7.13, "c": 7.233, "alpha": 88.55, "beta": 63.9, "gamma": 84.57}, "sites": [["Sr", "2i", 0.2142, 0.4235, 0.2256], ["Sr", "2i", 0.2486, 0.8496, 0.8225], ["V", "2i", 0.2193, 0.9405, 0.3467], ["V", "2i", 0.3191, 0.3382, 0.7292], ["O", "2i", 0.0319, 0.9031, 0.6233], ["O", "2i", 0.1496, 0.212, 0.9305], ["O", "2i", 0.1827, 0.4378, 0.599], ["O", "2i", 0.2351, 0.7798, 0.1798], ["O", "2i", 0.3848, 0.1087, 0.2311], ["O", "2i", 0.3891, 0.5122, 0.8412], ["O", "2i", 0.448, 0.8088, 0.4254]], "relaxed_in": "r²SCAN", "starting_structure": "a guess, made by putting other elements into another crystal's structure, and relaxing or resizing it with learned potentials"}, "ground_state": {"method": "r²SCAN", "program": "dft", "energy_above_hull_meV_per_atom": 14, "magnetic_order": "none"}, "notes_on_the_results": {"notes": ["The Born charges, as means over directions and each element's atoms, are 2.78 for Sr, 3.89 for V and −1.90 for O. A line's dipole needn't follow from the mean Born charges, since their principal values run from 2.87 to 6.06 for V and from −4.48 to −0.66 for O.", "The remaining notes are on the crystal's structure and ground state.", "The crystal lies 14 meV per atom above another structure of this formula, in space group P4_1."]}, "run_times": {"this_property": ["r²SCAN DFPT Γ-point phonons, permittivity and Born charges with their ground state (22 atoms, 36 k-points, further k-points of its own for the field's response): 59 s on 16 vCPUs (Intel Xeon)."]}}